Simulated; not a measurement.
{"reaction": "Pt(CH3)2 + SiHCl3 → PtH(SiCl3)(CH3)2", "what": "Oxidative addition in the gas: the metal inserts into the Si–H bond of SiHCl3.", "about": "One reaction of two uncharged molecules in the gas. The first is a precursor for atomic layer or chemical vapour deposition, a fragment of one or the product of its earlier exchanges, and the other a co-reactant, etchant, by-product or radical that it may meet. Such reactions run where doses overlap, and are only analogues of those on a surface. The reaction was listed by rule, so the same pair may react faster in another way, and its molecules may never have been made. Each is taken as a monomer, though some, such as BH3 and many of Al's, dimerise. Formulas show which atoms are joined, and no multiple bonds.", "method": {"program": "PySCF 2.15.1, in Gaussian basis sets with density fitting. Elements beyond Kr have scalar-relativistic core potentials, and lighter ones no relativity.", "search": "The learned potential OrbMol-v2 searched each molecule's shapes, conformers and spins. It sought the path from random guesses with the bonds half made, and by drawing the free molecules together, and followed each saddle down on both sides. Isomers of one complex are taken to interconvert freely.", "structures": "The lowest few forms of each molecule and the lowest path's saddles were relaxed in ωB97X-D3(BJ), in def2-TZVP with def2-SVP on C and H. So were that path's intermediates, and the reactants' complex and the deepest one where the potential binds them by over 34 kJ/mol, in one whole spin. That functional also gave the harmonic vibrations (by finite differences), the dipoles, the Mayer bond orders and the Hirshfeld charges, whose free atoms are spherical, spin-restricted Hartree–Fock ones.", "energies": "Single points on those structures in def2-TZVPD, with no counterpoise correction. ωB97M-V is the main method, and each molecule has the spin that is lowest in it. Open shells are unrestricted, and so is a singlet saddle, pair's complex or molecule with a partly filled d shell, where ωB97X-D3(BJ) finds that lower. Those states were tested for stability only in that functional, from which the others start. The d⁰ molecules of Cr, Ru and Os were tested too, unless a doubt says otherwise, but are taken as open shells only where all four functionals prefer that by 8 kJ/mol or more, since exact exchange favours it. Other singlet molecules are restricted and untested. r²SCAN has no exact exchange, and usually puts barriers too low. Spin–orbit coupling is left out, but for the levels of free O, OH and halogen atoms, which are from separate first-order PBE0 runs in our DFT code.", "CCSD(T)": "On restricted Hartree–Fock orbitals with a frozen core, in def2-TZVPP, plus MP2's change on going to def2-QZVPP. It isn't extrapolated to a complete basis. Transition metals' outer s and p shells, and the d shells of Ga to Br and In to I, are correlated in these valence bases with no counterpoise correction, which overbinds their saddles and complexes (by up to 26 kJ/mol, or 39%, in a few tests in MP2).", "thermal_terms": "Ideal gases at 1 bar, of rigid rotors with unscaled harmonic vibrations, each in one conformer. The entropy of modes under about 100 cm⁻¹ is damped by Grimme's formula. All the methods share these terms.", "rates": "Transition-state theory from the free reactants over each saddle, with Eckart's tunnelling. That is in series with their meeting, as hard spheres 5 Å across, and with the products' parting, by detailed balance with such a meeting (or for a single product, with its falling apart at kT/h). They're forward rates, in the limit of high pressure, with any complex in a steady state. An error of 10 kJ/mol changes one eightfold at 300 °C. The shared entropies' error can be tenfold too, and isn't in the spread."}, "known_errors": ["Against measurements on small molecules, ωB97M-V missed three of our five marks. Its reaction enthalpies are off by 7 kJ/mol on average (8%) in 27 cases with no transition metal, which passed, and by 20 (24%) in 14 with one, which missed. Its 16 rates of abstraction are off threefold on average, which passed. Its 12 other rates are off twentyfold, and their changes between like cases by 106%, which missed. The worst are its only two of transition metals: Ti(NMe2)4 with NH3 is ten million times too slow, for no known reason, and Fe(CO)4 with H2, which changes spin, 20,000 times too fast. Its 20 activation energies are off by 7 kJ/mol (42%), which missed. In that order CCSD(T), which lacks that Ti case, is off by 6%, 16%, elevenfold, eightfold and 21%. Four more cases have no calculated rate. Nearly all the rates are of silanes and germanes, and none is of Mo, W, Ru, Rh or Ir, nor of an exchange between centres, a silylation, an addition to an oxo or a transfer of O.", "In 47 random cases with a rate, most of them small, a separate search from other random starts gave one over ten times higher in 1 (2%), by 300,000 times, and over ten times lower in 2.", "DFT refines only the potential's lowest saddle for a stage, unless that fails. "], "molecules": {"Pt(CH3)2": {"spin": "singlet", "charges_e": ["Pt +0.17"], "dipole_D": 0.38, "symmetry_number": 2}, "SiHCl3": {"spin": "singlet", "reacting_bonds": ["Si–H 1.47 Å, order 0.94"], "charges_e": ["Si +0.35"], "dipole_D": 0.83, "symmetry_number": 3}, "PtH(SiCl3)(CH3)2": {"spin": "singlet", "reacting_bonds": ["Pt–Si 2.27 Å, order 0.89", "Pt–H 1.66 Å, order 0.52"], "charges_e": ["Pt +0.33"], "dipole_D": 2.23, "symmetry_number": 1}}, "the_parted_bond_in_the_product": "Si–H 1.77 Å, order 0.39", "reaction_enthalpy_at_298_K_kJ_mol": {"ωB97M-V": -96.9, "PW6B95-D3(BJ)": -94.1, "PBE0-D3(BJ)": -106.7, "r²SCAN-D4": -110.5, "CCSD(T)": -103.5, "range": "16.4 kJ/mol, 16% of their mean size", "signs": "agree"}, "of_which_zero_point_kJ_mol": 4.5, "reaction_entropy_at_298_K_J_mol_K": -159.5, "ωB97M-V_reaction_free_energy_at_1_bar_kJ_mol": {"100 °C": -36.5, "200 °C": -19.5, "300 °C": -2.5, "400 °C": 14.4}, "paths": [{"whole_spin": "singlet", "tries": 64, "path": "The lowest found. A lower one may exist.", "stages": [{"no_barrier": "On the potential the free reactants can fall together into an intermediate with both the old and the new bonds with no barrier. ωB97X-D3(BJ) single points at 25 places on that approach, from +2 to -137 kJ/mol over those molecules in their lowest spins, show none over 4 kJ/mol, though one between two of them wouldn't show, and that functional and basis tend to bind more than ωB97M-V does."}, {"saddle_between": "an intermediate with both the old and the new bonds and the product, by descents in DFT", "imaginary_mode_cm-1": "26i", "enthalpy_over_the_free_reactants_at_298_K_kJ_mol": {"ωB97M-V": -98.6, "PW6B95-D3(BJ)": -96.4, "PBE0-D3(BJ)": -108.9, "r²SCAN-D4": -113.3, "CCSD(T)": -105.1, "range": "16.9 kJ/mol, 16% of their mean size", "signs": "agree"}, "of_which_zero_point_kJ_mol": 4.0, "entropy_at_298_K_J_mol_K": -175.5, "parting": ["Si–H 1.75 Å, order 0.41"], "forming": ["Pt–Si 2.28 Å, order 0.86", "Pt–H 1.67 Å, order 0.50"], "charge_on_the_first_reactants_atoms_e": 0.13, "structure_Å": "Pt 0.00 0.00 0.00; C 0.13 -2.04 0.09; H -0.55 -2.49 -0.65; H -0.20 -2.37 1.10; H 1.14 -2.45 -0.09; C 1.18 -0.03 -1.64; H 2.15 -0.46 -1.36; H 0.69 -0.67 -2.39; H 1.31 0.99 -2.03; Cl -0.11 1.81 2.75; Si 0.87 1.88 0.95; H -0.40 1.60 -0.22; Cl 0.95 3.82 0.33; Cl 2.83 1.39 1.24"}], "lowest_complexes_found": [{"what": "an intermediate with both the old and the new bonds", "enthalpy_over_the_free_reactants_at_298_K_kJ_mol": {"ωB97M-V": -97.7, "PW6B95-D3(BJ)": -98.3, "PBE0-D3(BJ)": -107.5, "r²SCAN-D4": -112.4, "range": "14.7 kJ/mol, 14% of their mean size", "signs": "agree"}, "entropy_at_298_K_J_mol_K": -164.7, "parting": ["Si–H 1.64 Å, order 0.56"], "forming": ["Pt–Si 2.27 Å, order 0.78", "Pt–H 1.74 Å, order 0.37"], "other_bonds_between_the_two": ["Pt–Cl 2.65 Å, order 0.20"], "charge_on_the_first_reactants_atoms_e": 0.0}, {"what": "the reactants' complex", "enthalpy_over_the_free_reactants_at_298_K_kJ_mol": {"ωB97M-V": -73.5, "PW6B95-D3(BJ)": -79.2, "PBE0-D3(BJ)": -81.6, "r²SCAN-D4": -87.5, "range": "14.0 kJ/mol, 17% of their mean size", "signs": "agree"}, "entropy_at_298_K_J_mol_K": -162.3, "parting": ["Si–H 1.47 Å, order 0.93"], "forming": ["Pt–Si 2.42 Å, order 0.58", "Pt–H 2.96 Å, order 0.00"], "other_bonds_between_the_two": ["Pt–Cl 2.56 Å, order 0.23", "Pt–Cl 2.56 Å, order 0.23"], "charge_on_the_first_reactants_atoms_e": 0.01}]}], "rates": {"°C": [100, 200, 300, 400], "log10_rate_constant_cm3_per_molecule_and_s": {"ωB97M-V": [-9.6, -9.6, -9.5, -9.5], "PW6B95-D3(BJ)": [-9.6, -9.6, -9.5, -9.5], "PBE0-D3(BJ)": [-9.6, -9.6, -9.5, -9.5], "r²SCAN-D4": [-9.6, -9.6, -9.5, -9.5], "CCSD(T)": [-9.6, -9.6, -9.5, -9.5], "range": [0.0, 0.0, 0.0, 0.0]}, "ωB97M-V_log10_chance_per_collision": [0.0, 0.0, 0.0, 0.0], "ωB97M-V_limited_at_300_°C_by": "the reactants' meeting, so this is only a ceiling, and the need to line up can make the real rate far lower", "ωB97M-V_tunnelling_factor_at_the_highest_saddle": [1.0, 1.0, 1.0, 1.0]}, "doubts": ["A single product has to lose its energy in collisions, so at a reactor's low pressure the rate can be far lower, or the product may fall apart in another way.", "Some of these results are doubtful; see the notes after them."], "notes_on_the_results": {"doubts": ["In ωB97X-D3(BJ) PtH(SiCl3)(CH3)2 has a singlet form at least 76 kJ/mol lower, in which a new C–H bond has formed, so it may not last.", "Its highest saddle lies below the free reactants in electronic energy, where transition-state theory overstates the rate.", "In the product the parted bond is only 0.30 Å longer than it was, so some of it remains, as a bridge or as in a σ complex."]}, "run_times": ["search over shapes, conformers and spins, with the learned potential OrbMol-v2, 3 runs (5 to 14 atoms): 15 to 69 s each on 4 vCPUs (AMD EPYC, Intel Xeon).", "ωB97X-D3(BJ) relaxations and vibrations, and single points in four functionals, in PySCF, 3 runs (5 to 14 atoms): 83 to 1,931 s each on 8 vCPUs (AMD EPYC, Intel Xeon).", "search for a reaction's path, with the learned potential OrbMol-v2 (14 atoms): 269 s on 16 vCPUs (AMD EPYC).", "ωB97X-D3(BJ) single points along a path, in PySCF (14 atoms): 854 s on 8 vCPUs (AMD EPYC).", "ωB97X-D3(BJ) saddle search and vibrations, and single points in four functionals, in PySCF (14 atoms): 3,670 s on 8 vCPUs (AMD EPYC).", "ωB97X-D3(BJ) relaxation of a complex, its vibrations, and single points in four functionals, in PySCF, 2 runs (14 atoms): 1,408 to 1,594 s each on 8 vCPUs (AMD EPYC).", "CCSD(T) in a triple-zeta basis, and MP2 in that and a quadruple-zeta one, in PySCF, 2 runs (14 atoms): 3,356 to 3,457 s each on 32 vCPUs (AMD EPYC).", "CCSD(T) in a triple-zeta basis, and MP2 in that and a quadruple-zeta one, in PySCF (9 atoms): 255 s on 8 vCPUs (Intel Xeon).", "CCSD(T) in a triple-zeta basis, and MP2 in that and a quadruple-zeta one, in PySCF (5 atoms): 143 s on 4 vCPUs (AMD EPYC).", "ωB97X-D3(BJ) relaxations and vibrations, and single points in four functionals, in PySCF (14 atoms): 722 s on 16 vCPUs (Intel Xeon)."]}